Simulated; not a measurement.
{"material": "I4/mmm Pt₂Si(112) on Pnma Sb₂S₃(100)", "family": "metals on semiconductors and insulators", "design": {"substrate": "Sb2S3", "film": "Pt2Si", "fit": 1}, "method": "One abrupt interface between two stoichiometric slabs in vacuum, at 0 K, with the film strained to the substrate. Indices are on the axes of each space group's standard setting. Each crystal was relaxed beforehand in r²SCAN+rVV10 in VASP. The learned potential PET-MAD ranked its faces and endings, and with D3 chose the arrangement, and but for magnetic metals and some other magnets set the film's thinning and inner displacements and each slab's far face, which DFT holds as they are. r²SCAN+rVV10 in our DFT code (PAW, 480 eV, dipole correction) relaxed up to 6 Å on each side of the interface, and the same atoms of each slab alone, for up to three pairs of endings. The values are those of the pair with the highest work of separation less the cost of its two cuts, which is the potential's less what the bare slabs gain in DFT. Band edges are those of the unstrained bulk crystals in HSE06, plus any spin–orbit shift from r²SCAN in VASP, lined up by the atoms' potentials in each slab's middle, and followed to the interface along any field there.", "check_against_measurements": {"summary": "The barriers were compared with published measurements on 249 pairs, whatever face was measured and with a pair's two barriers related by its measured gap, and were 0.45 eV off for electrons and 0.53 for holes (root mean square), with the largest misses on wide gaps. Their differences between two substrates under one metal beat predicting none, though for electrons only narrowly without the gaps of over 5 eV, but those between two metals on one substrate didn't: they were 0.44 eV off against 0.38, though 70% of those measured at 0.2 eV or more had the right sign. The works were compared with those of 62 pairs, mostly from liquid drops on ceramics or glass and then raised by 28% (the median by which the solid metals' calculated surface energies exceed their liquids' measured surface tensions), and were 0.76 J/m² too high on average, most of all on nitrides, SiC and diamond, and their differences were worse than predicting none (1.04 against 0.54 J/m²). The dipole is unchecked. Where two metals' barriers were calculated to differ by 0.65 eV or more, the measured difference was typically a third of that, so a ranking of metals is the calculation's, and may not hold in real contacts. The 25 electron barriers that were calculated at 0.6 eV or less, with 1.5 eV or more for holes, were 0.5 eV too low on average. About a fifth of the library was added after this comparison: most of its magnets, ordered alloys and semimetals, every crystal of over 24 atoms, and those with Pr, Nd or a noble gas. Eleven electron barriers with those metals, seven of them Cr's, were then 0.77 eV off, or 0.43 without Cr on BN, which was 2.2 eV too low. Three more were stopped unfinished.", "properties": {"electron barrier": {"bar": "missed, with an error in a change of substrate of 0.63 eV, against a bar of 0.40 and 1.31 for predicting no change", "least_change_taken_as_resolved": "0.65 eV"}, "hole barrier": {"bar": "missed, with an error in a change of substrate of 0.80 eV, against a bar of 0.40 and 1.71 for predicting no change", "least_change_taken_as_resolved": "0.8 eV"}}, "failed": {"a barrier's change between two metals on one substrate": "an error of 0.44 eV, against a bar of 0.40 and 0.38 for predicting no change", "work of separation": "an error in a change of 1.04 J/m², against a bar of 0.45 and 0.54 for predicting no change"}}, "known_limit": "Against measurements of liquid metals on crystals with a gap, this method's works of separation did worse than predicting no change. They are those of ideal, clean faces, and can be many times the measured ones, above all on diamond, SiC and nitrides.", "warnings": ["Nothing tests how far the two crystals would react in time, or whether this interface could be grown. Other faces, endings or oxygen contents can give very different values."], "substrate": {"formula": "Sb2S3", "space_group": "Pnma", "lattice_lengths_A": [11.443, 3.839, 11.22], "face": "(100)", "cells_in_the_ending": 1, "outer_planes_before_relaxing": "S, SbS at 0.8 Å, SbS at 1.9 Å, SbS at 2.8 Å", "on_the_relaxed_bare_face": "each element's outermost atom lies at a depth of 0.0 Å for S and 0.7 Å for Sb", "hse06_gap_eV": 1.78, "r2scan_rvv10_gap_without_spin_orbit_coupling_eV": 1.47, "spin_orbit_coupling_included": true, "bare_ionisation_energy_eV": 5.78, "bare_electron_affinity_eV": 4.0}, "film": {"formula": "Pt2Si", "space_group": "I4/mmm", "lattice_lengths_A": [3.938, 3.938, 5.954], "face": "(112)", "cells_in_the_ending": 1, "outer_planes_before_relaxing": "Pt₂Si, Pt₂Si at 2.0 Å", "on_the_relaxed_bare_face": "each element's outermost atom lies at a depth of 0.0 Å for Si and 0.1 Å for Pt", "note": "The lattice lengths are the unstrained crystal's, and the bare levels the strained film's.", "bare_work_function_eV": 5.39}, "fit": "6 cells of Pt₂Si(112) on 3 of Sb₂S₃(100), with [3-51] along [010], in 129.2 Å² and 228 atoms; the film is strained by −1.5% and −3.7% in the plane and +2.7% along its normal", "values": {"electron_barrier_eV": 0.65, "hole_barrier_eV": 1.14, "work_of_separation_J_per_m2": 0.79, "shortest_distance_across_A": 2.35, "interface_dipole_eV": 0.75}, "standard_errors": {}, "definitions": {"electron_barrier_eV": "The substrate's conduction edge less the Fermi level.", "hole_barrier_eV": "The Fermi level less the substrate's valence edge.", "work_of_separation_J_per_m2": "The energy to part the interface into two relaxed slabs, with the film still strained.", "shortest_distance_across_A": "The shortest distance between an atom of the substrate and one of the film.", "interface_dipole_eV": "How far joining raises the film's levels against the substrate's, from where a common vacuum level puts them."}, "search": ["the learned potential PET-MAD, with D3's dispersion, relaxed 32 placings, and has a work of separation of 0.89 J/m² for this one", "Sb₂S₃ ends, before relaxing and in one cell of its face, in S, SbS at 0.8 Å, SbS at 1.9 Å, SbS at 2.8 Å", "Pt₂Si ends, before relaxing and in one cell of its face, in Pt₂Si, Pt₂Si at 2.0 Å"], "other_endings": [], "bonding": "shortest distance across 2.35 Å (Si–S, the film's atom first); contacts within 1.17 times their covalent radii and 0.7 Å of both atoms' shortest: Si–S 1.5 per nm² at 2.35–2.42 Å, Pt–S 4.6 per nm² at 2.38–2.61 Å, Pt–Sb 2.3 per nm² at 2.57–2.68 Å", "structure": {"cell_A": [[-11.517, 0.0, 0.0], [-3.839, -11.22, 0.0], [0.0, 0.0, 48.0]], "symbols": "S Sb S S Sb Sb S S Sb S S Sb S S Sb Sb S S Sb S S Sb S S Sb Sb S S Sb S S Sb S S Sb Sb S S Sb S S Sb S S Sb Sb S S Sb S S Sb S S Sb Sb S S Sb S S Sb S S Sb Sb S S Sb S S Sb S S Sb Sb S S Sb S S Sb S S Sb Sb S S Sb S S Sb S S Sb Sb S S Sb S S Sb S S Sb Sb S S Sb S S Sb S S Sb Sb S S Sb S Pt Pt Si Pt Pt Si Pt Pt Si Pt Pt Si Pt Pt Si Pt Pt Si Pt Pt Si Pt Pt Si Pt Pt Si Pt Pt Si Pt Pt Si Pt Pt Si Pt Pt Si Pt Pt Si Pt Pt Si Pt Pt Si Pt Pt Si Pt Pt Si Pt Pt Si Pt Pt Si Pt Pt Si Pt Pt Si Pt Pt Si Pt Pt Si Pt Pt Si Pt Pt Si Pt Pt Si Pt Pt Si Pt Pt Si Pt Pt Si Pt Pt Si Pt Pt Si Pt Pt Si Pt Pt Si Pt Pt Si Pt Pt Si", "substrate_atoms": 120, "positions_from_the_learned_potential_A": [[-10.57, -9.14, 6.76], [-8.65, -10.79, 7.45], [-8.65, -6.27, 7.5], [-10.56, -1.45, 8.58], [-10.56, -7.39, 8.69], [-8.64, -3.62, 9.44], [-8.64, -9.91, 9.72], [-10.56, -4.97, 10.47], [-10.57, -0.42, 10.81], [-8.64, -2.2, 11.49], [-10.56, -7.75, 12.49], [-8.64, -6.0, 13.14], [-8.64, -10.54, 13.42], [-10.56, -4.24, 14.26], [-10.56, -9.27, 14.51], [-8.64, -1.95, 15.16], [-8.64, -6.98, 15.41], [-10.56, -0.68, 16.26], [-10.56, -5.22, 16.53], [-8.64, -3.47, 17.18], [-10.56, -9.08, 18.21], [-8.64, -10.83, 18.87], [-8.64, -6.29, 19.14], [-10.56, -1.37, 19.99], [-10.56, -7.56, 20.23], [-8.64, -3.66, 20.89], [-8.64, -9.85, 21.13], [-10.56, -4.93, 21.98], [-10.56, -0.39, 22.25], [-8.64, -2.14, 22.9], [-10.54, -8.01, 23.8], [-8.64, -6.38, 24.35], [-8.54, -10.7, 25.14], [-10.61, -3.17, 25.78], [-10.69, -9.1, 26.01], [-8.83, -1.91, 27.0], [-8.59, -7.26, 26.69], [-10.68, -0.39, 27.93], [-10.21, -5.9, 28.76], [-9.03, -3.47, 29.07], [-6.73, -9.14, 6.76], [-4.81, -10.79, 7.45], [-4.81, -6.27, 7.5], [-6.72, -1.45, 8.58], [-6.73, -7.39, 8.69], [-4.8, -3.62, 9.44], [-4.8, -9.91, 9.72], [-6.72, -4.97, 10.47], [-6.73, -0.42, 10.81], [-4.8, -2.2, 11.49], [-6.72, -7.75, 12.49], [-4.8, -6.0, 13.14], [-4.8, -10.54, 13.42], [-6.72, -4.24, 14.26], [-6.72, -9.27, 14.51], [-4.8, -1.95, 15.16], [-4.8, -6.98, 15.41], [-6.72, -0.68, 16.26], [-6.72, -5.22, 16.53], [-4.8, -3.47, 17.18], [-6.72, -9.08, 18.21], [-4.8, -10.83, 18.87], [-4.8, -6.29, 19.14], [-6.72, -1.37, 19.99], [-6.72, -7.56, 20.23], [-4.8, -3.66, 20.89], [-4.8, -9.85, 21.13], [-6.72, -4.93, 21.98], [-6.72, -0.39, 22.25], [-4.8, -2.14, 22.9], [-6.72, -7.91, 23.9], [-4.76, -5.63, 24.68], [-4.7, -10.54, 24.91], [-6.8, -4.25, 25.64], [-6.7, -9.21, 26.07], [-5.17, -1.15, 27.05], [-4.83, -6.9, 26.9], [-6.94, -0.01, 28.44], [-6.68, -5.45, 27.77], [-4.87, -3.77, 28.6], [-14.4, -9.14, 6.76], [-12.48, -10.79, 7.45], [-12.48, -6.27, 7.5], [-2.88, -1.45, 8.58], [-2.89, -7.39, 8.69], [-12.48, -3.62, 9.44], [-12.48, -9.91, 9.72], [-2.88, -4.97, 10.47], [-2.89, -0.42, 10.81], [-0.97, -2.2, 11.49], [-2.88, -7.75, 12.49], [-12.48, -6.0, 13.14], [-12.48, -10.54, 13.42], [-2.88, -4.24, 14.26], [-14.4, -9.27, 14.51], [-0.96, -1.95, 15.16], [-12.48, -6.98, 15.41], [-2.88, -0.68, 16.26], [-2.88, -5.22, 16.53], [-12.48, -3.47, 17.18], [-14.4, -9.08, 18.21], [-12.48, -10.83, 18.87], [-12.48, -6.29, 19.14], [-2.88, -1.37, 19.99], [-2.88, -7.56, 20.23], [-12.48, -3.66, 20.89], [-12.48, -9.85, 21.13], [-2.88, -4.93, 21.98], [-2.88, -0.39, 22.25], [-0.96, -2.14, 22.9], [-2.84, -7.64, 24.0], [-12.62, -5.96, 24.7], [-12.58, -10.61, 25.07], [-2.83, -4.23, 25.61], [-14.37, -9.19, 26.02], [-0.93, -1.73, 26.59], [-12.37, -7.16, 26.88], [-3.26, -0.33, 28.3], [-2.79, -5.12, 28.34], [-1.3, -3.08, 28.84], [-4.53, -11.13, 41.15], [-7.09, -10.22, 41.15], [-2.61, -1.32, 41.24], [-3.87, -0.82, 39.1], [-1.33, -1.77, 39.11], [-10.92, -0.36, 39.18], [-4.48, -11.06, 37.05], [-7.07, -10.13, 37.06], [-2.58, -1.24, 37.07], [-3.82, -0.71, 35.01], [-1.3, -1.66, 34.99], [-10.89, -0.26, 34.97], [-4.45, -10.98, 32.91], [-7.05, -10.05, 32.91], [-2.56, -1.13, 32.81], [-3.68, -0.45, 30.64], [-1.18, -1.52, 30.85], [-10.81, -0.18, 30.3], [-1.97, -3.65, 41.15], [-4.53, -2.74, 41.15], [-3.89, -5.06, 41.24], [-5.15, -4.56, 39.1], [-2.61, -5.51, 39.11], [-12.2, -4.1, 39.18], [-1.93, -3.58, 37.05], [-4.51, -2.65, 37.06], [-3.86, -4.98, 37.07], [-5.11, -4.47, 35.04], [-2.57, -5.41, 35.02], [-12.16, -3.99, 35.0], [-1.89, -3.47, 32.93], [-4.44, -2.55, 33.02], [-3.82, -4.89, 32.94], [-5.05, -4.31, 30.89], [-2.57, -5.45, 30.94], [-12.11, -3.92, 30.91], [-7.09, -1.78, 41.15], [-9.65, -0.87, 41.15], [-9.01, -3.19, 41.24], [-10.27, -2.69, 39.1], [-7.73, -3.64, 39.11], [-5.8, -2.23, 39.18], [-7.04, -1.71, 37.05], [-9.63, -0.78, 37.06], [-8.98, -3.11, 37.07], [-10.23, -2.59, 35.02], [-7.69, -3.54, 35.04], [-5.76, -2.12, 35.03], [-6.99, -1.59, 33.01], [-9.6, -0.69, 32.95], [-8.92, -3.0, 32.94], [-10.15, -2.43, 30.91], [-7.57, -3.28, 30.9], [-5.61, -1.85, 31.06], [-3.25, -7.39, 41.15], [-5.81, -6.48, 41.15], [-5.17, -8.8, 41.24], [-6.43, -8.3, 39.1], [-3.89, -9.25, 39.11], [-13.48, -7.84, 39.18], [-3.2, -7.32, 37.05], [-5.79, -6.39, 37.06], [-5.14, -8.72, 37.07], [-6.38, -8.21, 34.96], [-3.87, -9.17, 34.98], [-13.44, -7.75, 35.0], [-3.2, -7.26, 32.99], [-5.74, -6.26, 32.95], [-5.12, -8.65, 32.81], [-6.36, -8.04, 30.81], [-3.84, -9.15, 30.82], [-13.46, -7.77, 30.88], [-8.37, -5.52, 41.15], [-10.93, -4.61, 41.15], [-10.29, -6.93, 41.24], [-11.55, -6.43, 39.1], [-9.01, -7.38, 39.11], [-7.08, -5.97, 39.18], [-8.32, -5.45, 37.05], [-10.91, -4.52, 37.06], [-10.26, -6.85, 37.07], [-11.51, -6.33, 35.0], [-8.99, -7.3, 34.98], [-7.04, -5.89, 35.0], [-8.3, -5.34, 32.98], [-10.86, -4.42, 32.98], [-10.21, -6.77, 32.87], [-11.55, -6.26, 30.91], [-8.95, -7.09, 30.74], [-7.01, -5.72, 30.95], [-9.65, -9.26, 41.15], [-12.21, -8.35, 41.15], [-11.57, -10.67, 41.24], [-12.83, -10.17, 39.1], [-10.29, -11.12, 39.11], [-8.36, -9.71, 39.18], [-9.6, -9.19, 37.05], [-12.19, -8.26, 37.06], [-11.54, -10.59, 37.07], [-12.78, -10.07, 34.98], [-10.25, -11.0, 35.0], [-8.32, -9.61, 34.97], [-9.57, -9.1, 32.88], [-12.15, -8.17, 32.95], [-11.5, -10.51, 32.83], [-12.81, -10.05, 30.88], [-10.19, -10.79, 30.67], [-8.27, -9.39, 30.84]], "relaxed_positions_A": [[-10.57, -9.14, 6.76], [-8.65, -10.79, 7.45], [-8.65, -6.27, 7.5], [-10.56, -1.45, 8.58], [-10.56, -7.39, 8.69], [-8.64, -3.62, 9.44], [-8.64, -9.91, 9.72], [-10.56, -4.97, 10.47], [-10.57, -0.42, 10.81], [-8.64, -2.2, 11.49], [-10.56, -7.75, 12.49], [-8.64, -6.0, 13.14], [-8.64, -10.54, 13.42], [-10.56, -4.24, 14.26], [-10.56, -9.27, 14.51], [-8.64, -1.95, 15.16], [-8.64, -6.98, 15.41], [-10.56, -0.68, 16.26], [-10.56, -5.22, 16.53], [-8.64, -3.47, 17.18], [-10.56, -9.08, 18.21], [-8.64, -10.83, 18.87], [-8.64, -6.29, 19.14], [-10.56, -1.37, 19.99], [-10.56, -7.56, 20.23], [-8.64, -3.66, 20.89], [-8.64, -9.85, 21.13], [-10.56, -4.93, 21.98], [-10.56, -0.39, 22.25], [-8.64, -2.14, 22.9], [-10.51, -8.03, 23.82], [-8.62, -6.4, 24.39], [-8.54, -10.71, 25.17], [-10.66, -3.14, 25.75], [-10.73, -9.11, 26.03], [-8.87, -1.88, 27.01], [-8.55, -7.27, 26.72], [-10.74, -0.39, 27.95], [-10.22, -5.9, 28.74], [-9.04, -3.5, 29.05], [-6.73, -9.14, 6.76], [-4.81, -10.79, 7.45], [-4.81, -6.27, 7.5], [-6.72, -1.45, 8.58], [-6.73, -7.39, 8.69], [-4.8, -3.62, 9.44], [-4.8, -9.91, 9.72], [-6.72, -4.97, 10.47], [-6.73, -0.42, 10.81], [-4.8, -2.2, 11.49], [-6.72, -7.75, 12.49], [-4.8, -6.0, 13.14], [-4.8, -10.54, 13.42], [-6.72, -4.24, 14.26], [-6.72, -9.27, 14.51], [-4.8, -1.95, 15.16], [-4.8, -6.98, 15.41], [-6.72, -0.68, 16.26], [-6.72, -5.22, 16.53], [-4.8, -3.47, 17.18], [-6.72, -9.08, 18.21], [-4.8, -10.83, 18.87], [-4.8, -6.29, 19.14], [-6.72, -1.37, 19.99], [-6.72, -7.56, 20.23], [-4.8, -3.66, 20.89], [-4.8, -9.85, 21.13], [-6.72, -4.93, 21.98], [-6.72, -0.39, 22.25], [-4.8, -2.14, 22.9], [-6.7, -7.92, 23.88], [-4.79, -5.65, 24.67], [-4.69, -10.55, 24.84], [-6.82, -4.24, 25.64], [-6.68, -9.23, 26.05], [-5.11, -1.13, 27.14], [-4.85, -6.9, 26.89], [-6.99, -0.06, 28.46], [-6.67, -5.4, 27.77], [-4.82, -3.77, 28.64], [-14.4, -9.14, 6.76], [-12.48, -10.79, 7.45], [-12.48, -6.27, 7.5], [-2.88, -1.45, 8.58], [-2.89, -7.39, 8.69], [-12.48, -3.62, 9.44], [-12.48, -9.91, 9.72], [-2.88, -4.97, 10.47], [-2.89, -0.42, 10.81], [-0.97, -2.2, 11.49], [-2.88, -7.75, 12.49], [-12.48, -6.0, 13.14], [-12.48, -10.54, 13.42], [-2.88, -4.24, 14.26], [-14.4, -9.27, 14.51], [-0.96, -1.95, 15.16], [-12.48, -6.98, 15.41], [-2.88, -0.68, 16.26], [-2.88, -5.22, 16.53], [-12.48, -3.47, 17.18], [-14.4, -9.08, 18.21], [-12.48, -10.83, 18.87], [-12.48, -6.29, 19.14], [-2.88, -1.37, 19.99], [-2.88, -7.56, 20.23], [-12.48, -3.66, 20.89], [-12.48, -9.85, 21.13], [-2.88, -4.93, 21.98], [-2.88, -0.39, 22.25], [-0.96, -2.14, 22.9], [-2.89, -7.63, 23.98], [-12.66, -5.93, 24.69], [-12.59, -10.6, 25.04], [-2.84, -4.23, 25.54], [-14.41, -9.2, 25.98], [-0.97, -1.75, 26.61], [-12.38, -7.16, 26.84], [-3.26, -0.23, 28.43], [-2.77, -5.14, 28.34], [-1.32, -3.12, 28.82], [-4.5, -11.04, 41.16], [-7.05, -10.13, 41.16], [-2.58, -1.23, 41.25], [-3.83, -0.73, 39.11], [-1.3, -1.68, 39.11], [-10.88, -0.27, 39.19], [-4.45, -10.97, 37.06], [-7.04, -10.04, 37.07], [-2.54, -1.15, 37.08], [-3.8, -0.66, 35.01], [-1.28, -1.61, 35.0], [-10.86, -0.21, 34.99], [-4.43, -10.97, 32.93], [-7.03, -10.04, 32.93], [-2.52, -1.12, 32.89], [-3.76, -0.63, 30.77], [-1.2, -1.55, 30.9], [-10.86, -0.19, 30.36], [-1.94, -3.56, 41.16], [-4.49, -2.65, 41.16], [-3.86, -4.97, 41.25], [-5.11, -4.47, 39.11], [-2.58, -5.42, 39.11], [-12.16, -4.01, 39.19], [-1.89, -3.49, 37.06], [-4.48, -2.56, 37.07], [-3.82, -4.89, 37.08], [-5.08, -4.4, 35.01], [-2.55, -5.35, 35.02], [-12.14, -3.95, 35.01], [-1.87, -3.47, 32.96], [-4.44, -2.5, 32.98], [-3.8, -4.87, 32.95], [-5.08, -4.41, 30.92], [-2.56, -5.44, 30.94], [-12.12, -3.94, 30.9], [-7.06, -1.69, 41.16], [-9.61, -0.78, 41.16], [-8.97, -3.1, 41.25], [-10.23, -2.6, 39.11], [-7.69, -3.55, 39.11], [-5.76, -2.14, 39.19], [-7.01, -1.62, 37.06], [-9.6, -0.69, 37.07], [-8.94, -3.02, 37.08], [-10.21, -2.54, 35.02], [-7.66, -3.48, 35.03], [-5.73, -2.06, 35.03], [-7.0, -1.56, 33.01], [-9.6, -0.67, 32.97], [-8.94, -2.99, 32.96], [-10.17, -2.45, 30.93], [-7.61, -3.4, 30.96], [-5.72, -1.95, 31.03], [-3.22, -7.3, 41.16], [-5.77, -6.39, 41.16], [-5.13, -8.71, 41.25], [-6.39, -8.21, 39.11], [-3.86, -9.16, 39.11], [-13.44, -7.75, 39.19], [-3.17, -7.23, 37.06], [-5.76, -6.3, 37.07], [-5.1, -8.63, 37.08], [-6.36, -8.15, 34.97], [-3.84, -9.11, 35.0], [-13.42, -7.7, 35.0], [-3.18, -7.23, 32.99], [-5.73, -6.25, 32.97], [-5.09, -8.64, 32.87], [-6.41, -8.11, 30.92], [-3.86, -9.15, 30.87], [-13.47, -7.76, 30.86], [-8.33, -5.43, 41.16], [-10.89, -4.52, 41.16], [-10.25, -6.84, 41.25], [-11.51, -6.34, 39.11], [-8.97, -7.29, 39.11], [-7.04, -5.88, 39.19], [-8.29, -5.36, 37.06], [-10.88, -4.43, 37.07], [-10.22, -6.76, 37.08], [-11.48, -6.29, 35.01], [-8.96, -7.23, 34.98], [-7.02, -5.82, 35.01], [-8.28, -5.33, 32.98], [-10.86, -4.42, 32.99], [-10.19, -6.76, 32.86], [-11.54, -6.27, 30.91], [-8.98, -7.18, 30.74], [-7.03, -5.81, 30.92], [-9.61, -9.17, 41.16], [-12.17, -8.26, 41.16], [-11.53, -10.58, 41.25], [-12.79, -10.08, 39.11], [-10.25, -11.03, 39.11], [-8.32, -9.62, 39.19], [-9.57, -9.1, 37.06], [-12.16, -8.17, 37.07], [-11.5, -10.5, 37.08], [-12.76, -10.02, 35.0], [-10.22, -10.94, 35.0], [-8.29, -9.55, 34.99], [-9.57, -9.09, 32.9], [-12.15, -8.14, 32.95], [-11.52, -10.48, 32.86], [-12.85, -10.05, 30.91], [-10.25, -10.86, 30.73], [-8.29, -9.51, 30.84]], "largest_force_eV_per_A": 0.03}, "run_times": ["structure search with the learned potential PET-MAD and D3 (228 atoms): 673 s on 16 vCPUs (AMD EPYC).", "r²SCAN+rVV10 potentials and edges of a bulk crystal in our DFT code (20 atoms): 6 s on 16 vCPUs (AMD EPYC).", "HSE06 band edges of a bulk crystal in our DFT code (20 atoms): 18 s on 16 vCPUs (AMD EPYC).", "r²SCAN+rVV10 relaxation of a slab in our DFT code, 3 runs (108 to 228 atoms): 173 to 1,275 s each on 16 vCPUs (Intel Xeon).", "r²SCAN+rVV10 single point of a slab in our DFT code (228 atoms): 600 s on 60 vCPUs (Intel Xeon).", "r²SCAN+rVV10 single point of a slab in our DFT code, 2 runs (108 to 120 atoms): 213 to 520 s each on 16 vCPUs (Intel Xeon)."]}